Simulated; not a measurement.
{"material": "P-3m1 Ag₂F(01-11) on R-3m SmSI(0001)", "family": "metals on semiconductors and insulators", "design": {"substrate": "SmSI", "film": "Ag2F", "fit": 1}, "method": "One abrupt interface between two stoichiometric slabs in vacuum, at 0 K, with the film strained to the substrate. Indices are on the axes of each space group's standard setting. Each crystal was relaxed beforehand in r²SCAN+rVV10 in VASP. The learned potential PET-MAD ranked its faces and endings, and with D3 chose the arrangement, and but for magnetic metals and some other magnets set the film's thinning and inner displacements and each slab's far face, which DFT holds as they are. r²SCAN+rVV10 in our DFT code (PAW, 480 eV, dipole correction) relaxed up to 6 Å on each side of the interface, and the same atoms of each slab alone, for up to three pairs of endings. The values are those of the pair with the highest work of separation less the cost of its two cuts, which is the potential's less what the bare slabs gain in DFT. Band edges are those of the unstrained bulk crystals in HSE06, plus any spin–orbit shift from r²SCAN in VASP, lined up by the atoms' potentials in each slab's middle, and followed to the interface along any field there.", "check_against_measurements": {"summary": "The barriers were compared with published measurements on 249 pairs, whatever face was measured and with a pair's two barriers related by its measured gap, and were 0.45 eV off for electrons and 0.53 for holes (root mean square), with the largest misses on wide gaps. Their differences between two substrates under one metal beat predicting none, though for electrons only narrowly without the gaps of over 5 eV, but those between two metals on one substrate didn't: they were 0.44 eV off against 0.38, though 70% of those measured at 0.2 eV or more had the right sign. The works were compared with those of 62 pairs, mostly from liquid drops on ceramics or glass and then raised by 28% (the median by which the solid metals' calculated surface energies exceed their liquids' measured surface tensions), and were 0.76 J/m² too high on average, most of all on nitrides, SiC and diamond, and their differences were worse than predicting none (1.04 against 0.54 J/m²). The dipole is unchecked. Where two metals' barriers were calculated to differ by 0.65 eV or more, the measured difference was typically a third of that, so a ranking of metals is the calculation's, and may not hold in real contacts. The 25 electron barriers that were calculated at 0.6 eV or less, with 1.5 eV or more for holes, were 0.5 eV too low on average. About a fifth of the library was added after this comparison: most of its magnets, ordered alloys and semimetals, every crystal of over 24 atoms, and those with Pr, Nd or a noble gas. Eleven electron barriers with those metals, seven of them Cr's, were then 0.77 eV off, or 0.43 without Cr on BN, which was 2.2 eV too low. Three more were stopped unfinished.", "properties": {"electron barrier": {"bar": "missed, with an error in a change of substrate of 0.63 eV, against a bar of 0.40 and 1.31 for predicting no change", "least_change_taken_as_resolved": "0.65 eV"}, "hole barrier": {"bar": "missed, with an error in a change of substrate of 0.80 eV, against a bar of 0.40 and 1.71 for predicting no change", "least_change_taken_as_resolved": "0.8 eV"}}, "failed": {"a barrier's change between two metals on one substrate": "an error of 0.44 eV, against a bar of 0.40 and 0.38 for predicting no change", "work of separation": "an error in a change of 1.04 J/m², against a bar of 0.45 and 0.54 for predicting no change"}}, "known_limit": "Against measurements of liquid metals on crystals with a gap, this method's works of separation did worse than predicting no change. They are those of ideal, clean faces, and can be many times the measured ones, above all on diamond, SiC and nitrides. Where our DFT code holds a lanthanide's 4f shell in the core, it uses pslibrary's PAW files with an added f projector. That projector was set by agreement with VASP, so a repeat in VASP isn't wholly independent.", "warnings": ["The 4f electrons of Sm are held in the core, as for a trivalent atom, by pslibrary's PAW files with an added f projector that was set by agreement with VASP.", "Nothing tests how far the two crystals would react in time, or whether this interface could be grown. Other faces, endings or oxygen contents can give very different values."], "substrate": {"formula": "SmSI", "space_group": "R-3m", "lattice_lengths_A": [4.557, 4.557, 32.732], "face": "(0001)", "cells_in_the_ending": 1, "outer_planes_before_relaxing": "I, Sm at 2.0 Å, S at 2.8 Å", "on_the_relaxed_bare_face": "each element's outermost atom lies at a depth of 0.0 Å for I, 2.0 Å for Sm and 2.8 Å for S", "hse06_gap_eV": 3.18, "r2scan_rvv10_gap_without_spin_orbit_coupling_eV": 2.68, "spin_orbit_coupling_included": true, "bare_ionisation_energy_eV": 6.58, "bare_electron_affinity_eV": 3.41}, "film": {"formula": "Ag2F", "space_group": "P-3m1", "lattice_lengths_A": [2.97, 2.97, 5.714], "face": "(01-11)", "cells_in_the_ending": 1, "outer_planes_before_relaxing": "Ag₂F, Ag₂F at 2.4 Å", "on_the_relaxed_bare_face": "each element's outermost atom lies at a depth of 0.0 Å for F and 0.3 Å for Ag", "note": "The lattice lengths are the unstrained crystal's, and the bare levels the strained film's.", "bare_work_function_eV": 4.71}, "fit": "7 cells of Ag₂F(01-11) on 7 of SmSI(0001), with [7-5-23] along [41-50], in 125.9 Å² and 189 atoms; the film is strained by +0.4% and −3.8% in the plane and +3.0% along its normal", "values": {"electron_barrier_eV": 0.63, "hole_barrier_eV": 2.55, "work_of_separation_J_per_m2": 0.36, "shortest_distance_across_A": 3.08, "interface_dipole_eV": 0.67}, "standard_errors": {}, "definitions": {"electron_barrier_eV": "The substrate's conduction edge less the Fermi level.", "hole_barrier_eV": "The Fermi level less the substrate's valence edge.", "work_of_separation_J_per_m2": "The energy to part the interface into two relaxed slabs, with the film still strained.", "shortest_distance_across_A": "The shortest distance between an atom of the substrate and one of the film.", "interface_dipole_eV": "How far joining raises the film's levels against the substrate's, from where a common vacuum level puts them."}, "search": ["the learned potential PET-MAD, with D3's dispersion, relaxed 32 placings, and has a work of separation of 0.43 J/m² for this one", "SmSI ends, before relaxing and in one cell of its face, in I, Sm at 2.0 Å, S at 2.8 Å", "Ag₂F ends, before relaxing and in one cell of its face, in Ag₂F, Ag₂F at 2.4 Å", "the potential has no spin, and was given Y in place of Sm"], "other_endings": [], "bonding": "shortest distance across 3.08 Å (F–I, the film's atom first); contacts within 1.17 times their covalent radii and 0.7 Å of both atoms' shortest: Ag–I 4.8 per nm² at 3.09–3.22 Å", "structure": {"cell_A": [[-2.278, 11.839, 0.0], [-9.113, -7.892, 0.0], [0.0, 0.0, 44.8]], "symbols": "I Sm S S Sm I I Sm S S Sm I I Sm S S Sm I I Sm S S Sm I I Sm S S Sm I I Sm S S Sm I I Sm S S Sm I I Sm S S Sm I I Sm S S Sm I I Sm S S Sm I I Sm S S Sm I I Sm S S Sm I I Sm S S Sm I I Sm S S Sm I Ag F Ag Ag F Ag Ag F Ag Ag F Ag Ag F Ag Ag F Ag Ag F Ag Ag F Ag Ag F Ag Ag F Ag Ag F Ag Ag F Ag Ag F Ag Ag F Ag Ag F Ag Ag F Ag Ag F Ag Ag F Ag Ag F Ag Ag F Ag Ag F Ag Ag F Ag Ag F Ag Ag F Ag Ag F Ag Ag F Ag Ag F Ag Ag F Ag Ag F Ag Ag F Ag Ag F Ag Ag F Ag Ag F Ag Ag F Ag Ag F Ag", "substrate_atoms": 84, "positions_from_the_learned_potential_A": [[-4.56, 0.0, 6.83], [-6.84, -1.32, 8.77], [-4.56, -2.63, 9.49], [-6.84, -1.32, 11.5], [-4.56, -2.63, 12.26], [-6.84, -3.95, 14.27], [-6.84, -1.32, 17.58], [-4.56, -2.63, 19.58], [-6.84, -3.95, 20.35], [-4.57, -2.63, 22.36], [-4.54, -0.02, 23.04], [-6.8, -1.33, 25.03], [-6.84, 3.95, 6.83], [-9.11, 2.63, 8.77], [-6.83, 1.32, 9.49], [-9.11, 2.63, 11.5], [-6.84, 1.32, 12.26], [-9.11, 0.0, 14.27], [-9.11, 2.63, 17.58], [-6.84, 1.32, 19.58], [-9.11, 0.0, 20.35], [-6.83, 1.32, 22.4], [-6.84, 3.96, 23.04], [-9.15, 2.64, 25.04], [-2.28, 3.95, 6.83], [-4.56, 2.63, 8.77], [-2.28, 1.32, 9.49], [-4.56, 2.63, 11.5], [-2.28, 1.32, 12.26], [-4.56, 0.0, 14.27], [-4.56, 2.63, 17.58], [-2.28, 1.32, 19.58], [-4.56, 0.0, 20.35], [-2.28, 1.33, 22.39], [-2.27, 3.95, 23.04], [-4.55, 2.64, 25.05], [-4.56, 7.89, 6.83], [-6.84, 6.58, 8.77], [-4.56, 5.26, 9.49], [-6.84, 6.58, 11.5], [-4.56, 5.26, 12.26], [-6.84, 3.95, 14.27], [-6.84, 6.58, 17.58], [-4.56, 5.26, 19.58], [-6.84, 3.95, 20.35], [-4.55, 5.27, 22.4], [-4.57, 7.91, 23.04], [-6.89, 6.6, 25.0], [-6.84, -3.95, 6.83], [-9.11, -5.26, 8.77], [-9.11, 5.26, 9.49], [-9.11, -5.26, 11.5], [-9.11, 5.26, 12.26], [-11.39, 3.95, 14.27], [-9.11, -5.26, 17.58], [-9.11, 5.26, 19.58], [-11.39, 3.95, 20.35], [-9.12, 5.24, 22.37], [-6.83, -3.96, 23.03], [-9.04, -5.27, 25.0], [-9.11, 0.0, 6.83], [-2.28, 6.58, 8.77], [-9.11, -2.63, 9.49], [-2.28, 6.58, 11.5], [-9.11, -2.63, 12.26], [-2.28, 3.95, 14.27], [-2.28, 6.58, 17.58], [-9.11, -2.63, 19.58], [-2.28, 3.95, 20.35], [-9.12, -2.62, 22.4], [-9.11, 0.01, 23.04], [-2.29, 6.59, 25.06], [-9.11, -7.89, 6.83], [-2.28, -1.32, 8.77], [-2.28, 9.21, 9.49], [-2.28, -1.32, 11.5], [-2.28, 9.21, 12.26], [-4.56, 7.89, 14.27], [-2.28, -1.32, 17.58], [-2.28, 9.21, 19.58], [-4.56, 7.89, 20.35], [-2.28, 9.19, 22.39], [-0.01, -0.01, 23.05], [-2.29, -1.33, 24.99], [-7.37, -0.74, 37.63], [-6.13, -2.76, 37.97], [-3.91, -1.94, 37.62], [-7.18, -2.39, 35.24], [-4.97, -1.58, 35.26], [-5.96, 8.23, 35.23], [-5.9, -1.28, 32.87], [-4.62, -3.28, 32.83], [-4.64, 9.39, 32.79], [-5.54, -2.97, 30.42], [-3.29, -2.18, 30.45], [-7.24, -0.79, 30.4], [-4.3, -1.82, 28.06], [-2.05, -0.97, 28.05], [-7.02, -2.44, 27.99], [-8.35, -3.56, 37.63], [-7.1, -5.58, 37.97], [-7.17, 7.08, 37.62], [-8.16, -5.21, 35.24], [-5.94, -4.4, 35.26], [-6.93, 5.41, 35.23], [-6.88, -4.1, 32.87], [-7.88, 5.74, 32.83], [-5.62, 6.57, 32.79], [-8.78, 6.07, 30.4], [-6.52, 6.86, 30.39], [-8.2, -3.61, 30.38], [-7.55, 7.22, 28.01], [-5.31, 8.06, 27.66], [-7.98, -5.26, 27.97], [-9.32, -6.38, 37.63], [-10.36, 3.44, 37.97], [-8.14, 4.26, 37.62], [-2.3, 11.7, 35.24], [-9.2, 4.62, 35.26], [-7.91, 2.6, 35.23], [-10.13, 4.92, 32.87], [-8.85, 2.93, 32.83], [-6.6, 3.75, 32.79], [-9.75, 3.25, 30.44], [-7.5, 4.05, 30.43], [-9.18, -6.41, 30.4], [-8.5, 4.4, 28.05], [-6.27, 5.17, 27.83], [-11.21, 3.8, 28.03], [-6.39, 2.08, 37.63], [-5.15, 0.06, 37.97], [-2.94, 0.88, 37.62], [-6.21, 0.43, 35.24], [-3.99, 1.24, 35.26], [-2.7, -0.79, 35.23], [-4.92, 1.54, 32.87], [-3.65, -0.46, 32.83], [-1.39, 0.37, 32.79], [-4.56, -0.16, 30.45], [-2.3, 0.68, 30.5], [-6.25, 2.03, 30.4], [-3.35, 0.98, 28.12], [-1.18, 1.81, 27.84], [-6.05, 0.35, 28.02], [-3.46, 10.54, 37.63], [-2.22, 8.52, 37.97], [-9.12, 1.44, 37.62], [-3.28, 8.88, 35.24], [-10.18, 1.8, 35.26], [-8.88, -0.22, 35.23], [-1.99, 9.99, 32.87], [-9.83, 0.11, 32.83], [-7.57, 0.94, 32.79], [-1.62, 8.32, 30.44], [-8.47, 1.23, 30.43], [-3.33, 10.5, 30.41], [-9.51, 1.61, 28.05], [-7.24, 2.38, 27.79], [-3.11, 8.83, 28.04], [-4.44, 7.72, 37.63], [-3.2, 5.7, 37.97], [-10.1, -1.38, 37.62], [-4.25, 6.06, 35.24], [-2.04, 6.87, 35.26], [-9.86, -3.04, 35.23], [-2.97, 7.17, 32.87], [-1.69, 5.18, 32.83], [-8.55, -1.88, 32.79], [-2.6, 5.51, 30.45], [-9.45, -1.6, 30.42], [-4.3, 7.68, 30.41], [-1.38, 6.66, 28.06], [-8.33, -0.38, 27.81], [-4.08, 6.03, 28.03], [-5.42, 4.9, 37.63], [-4.17, 2.88, 37.97], [-1.96, 3.7, 37.62], [-5.23, 3.25, 35.24], [-3.01, 4.06, 35.26], [-1.72, 2.03, 35.23], [-3.95, 4.35, 32.87], [-2.67, 2.36, 32.83], [-9.53, -4.7, 32.79], [-3.57, 2.68, 30.46], [-1.3, 3.49, 30.44], [-5.28, 4.85, 30.4], [-2.33, 3.85, 28.1], [-9.25, -3.22, 27.74], [-5.02, 3.17, 28.03]], "relaxed_positions_A": [[-4.56, 0.0, 6.83], [-6.84, -1.32, 8.77], [-4.56, -2.63, 9.49], [-6.84, -1.32, 11.5], [-4.56, -2.63, 12.26], [-6.84, -3.95, 14.27], [-6.84, -1.32, 17.58], [-4.56, -2.63, 19.58], [-6.84, -3.95, 20.35], [-4.56, -2.63, 22.39], [-4.55, -0.01, 23.14], [-6.83, -1.32, 25.13], [-6.84, 3.95, 6.83], [-9.11, 2.63, 8.77], [-6.83, 1.32, 9.49], [-9.11, 2.63, 11.5], [-6.84, 1.32, 12.26], [-9.11, 0.0, 14.27], [-9.11, 2.63, 17.58], [-6.84, 1.32, 19.58], [-9.11, 0.0, 20.35], [-6.83, 1.32, 22.41], [-6.84, 3.96, 23.15], [-9.13, 2.64, 25.13], [-2.28, 3.95, 6.83], [-4.56, 2.63, 8.77], [-2.28, 1.32, 9.49], [-4.56, 2.63, 11.5], [-2.28, 1.32, 12.26], [-4.56, 0.0, 14.27], [-4.56, 2.63, 17.58], [-2.28, 1.32, 19.58], [-4.56, 0.0, 20.35], [-2.28, 1.32, 22.4], [-2.27, 3.95, 23.15], [-4.55, 2.64, 25.15], [-4.56, 7.89, 6.83], [-6.84, 6.58, 8.77], [-4.56, 5.26, 9.49], [-6.84, 6.58, 11.5], [-4.56, 5.26, 12.26], [-6.84, 3.95, 14.27], [-6.84, 6.58, 17.58], [-4.56, 5.26, 19.58], [-6.84, 3.95, 20.35], [-4.55, 5.26, 22.41], [-4.57, 7.9, 23.15], [-6.86, 6.59, 25.11], [-6.84, -3.95, 6.83], [-9.11, -5.26, 8.77], [-9.11, 5.26, 9.49], [-9.11, -5.26, 11.5], [-9.11, 5.26, 12.26], [-11.39, 3.95, 14.27], [-9.11, -5.26, 17.58], [-9.11, 5.26, 19.58], [-11.39, 3.95, 20.35], [-9.12, 5.25, 22.39], [-6.84, -3.96, 23.14], [-9.08, -5.27, 25.12], [-9.11, 0.0, 6.83], [-2.28, 6.58, 8.77], [-9.11, -2.63, 9.49], [-2.28, 6.58, 11.5], [-9.11, -2.63, 12.26], [-2.28, 3.95, 14.27], [-2.28, 6.58, 17.58], [-9.11, -2.63, 19.58], [-2.28, 3.95, 20.35], [-9.11, -2.62, 22.4], [-9.11, 0.01, 23.15], [-2.28, 6.57, 25.14], [-9.11, -7.89, 6.83], [-2.28, -1.32, 8.77], [-2.28, 9.21, 9.49], [-2.28, -1.32, 11.5], [-2.28, 9.21, 12.26], [-4.56, 7.89, 14.27], [-2.28, -1.32, 17.58], [-2.28, 9.21, 19.58], [-4.56, 7.89, 20.35], [-2.28, 9.2, 22.4], [-0.01, -0.0, 23.15], [-2.29, -1.33, 25.12], [-7.32, -0.75, 37.74], [-6.08, -2.77, 38.07], [-3.86, -1.96, 37.72], [-7.13, -2.41, 35.35], [-4.92, -1.6, 35.37], [-5.91, 8.22, 35.34], [-5.85, -1.3, 32.97], [-4.57, -3.29, 32.94], [-4.59, 9.38, 32.9], [-5.55, -2.96, 30.52], [-3.3, -2.18, 30.53], [-7.24, -0.79, 30.52], [-4.3, -1.82, 28.16], [-2.04, -0.98, 28.17], [-7.01, -2.45, 28.12], [-8.3, -3.57, 37.74], [-7.05, -5.59, 38.07], [-7.12, 7.06, 37.72], [-8.11, -5.23, 35.35], [-5.89, -4.42, 35.37], [-6.88, 5.4, 35.34], [-6.83, -4.12, 32.97], [-7.83, 5.73, 32.94], [-5.57, 6.56, 32.9], [-8.79, 6.07, 30.51], [-6.52, 6.86, 30.47], [-8.2, -3.6, 30.51], [-7.55, 7.23, 28.13], [-5.3, 8.05, 27.76], [-7.97, -5.26, 28.1], [-9.27, -6.39, 37.74], [-10.31, 3.43, 38.07], [-8.1, 4.24, 37.72], [-2.25, 11.69, 35.35], [-9.15, 4.6, 35.37], [-7.86, 2.58, 35.34], [-10.08, 4.9, 32.97], [-8.8, 2.91, 32.94], [-6.55, 3.74, 32.9], [-9.77, 3.25, 30.55], [-7.5, 4.04, 30.51], [-9.18, -6.41, 30.52], [-8.51, 4.4, 28.15], [-6.29, 5.17, 27.93], [-11.2, 3.8, 28.15], [-6.34, 2.06, 37.74], [-5.1, 0.04, 38.07], [-2.89, 0.86, 37.72], [-6.16, 0.41, 35.35], [-3.94, 1.22, 35.37], [-2.65, -0.8, 35.34], [-4.87, 1.52, 32.97], [-3.6, -0.47, 32.94], [-1.34, 0.36, 32.9], [-4.57, -0.15, 30.54], [-2.31, 0.69, 30.58], [-6.25, 2.03, 30.52], [-3.35, 0.99, 28.21], [-1.18, 1.8, 27.96], [-6.03, 0.35, 28.13], [-3.42, 10.52, 37.74], [-2.17, 8.5, 38.07], [-9.07, 1.43, 37.72], [-3.23, 8.87, 35.35], [-10.13, 1.78, 35.37], [-8.84, -0.24, 35.34], [-1.94, 9.98, 32.97], [-9.78, 0.09, 32.94], [-7.52, 0.92, 32.9], [-1.63, 8.33, 30.54], [-8.48, 1.23, 30.51], [-3.33, 10.5, 30.53], [-9.51, 1.6, 28.16], [-7.25, 2.38, 27.88], [-3.09, 8.83, 28.15], [-4.39, 7.7, 37.74], [-3.15, 5.68, 38.07], [-10.05, -1.39, 37.72], [-4.2, 6.05, 35.35], [-1.99, 6.86, 35.37], [-9.81, -3.06, 35.34], [-2.92, 7.16, 32.97], [-1.64, 5.16, 32.94], [-8.5, -1.9, 32.9], [-2.61, 5.51, 30.54], [-9.46, -1.6, 30.51], [-4.3, 7.68, 30.53], [-1.38, 6.67, 28.17], [-8.29, -0.4, 27.93], [-4.08, 6.02, 28.15], [-5.37, 4.88, 37.74], [-4.13, 2.86, 38.07], [-1.91, 3.68, 37.72], [-5.18, 3.23, 35.35], [-2.97, 4.04, 35.37], [-1.68, 2.02, 35.34], [-3.9, 4.34, 32.97], [-2.62, 2.35, 32.94], [-9.48, -4.72, 32.9], [-3.58, 2.69, 30.56], [-1.31, 3.49, 30.51], [-5.27, 4.85, 30.52], [-2.34, 3.85, 28.19], [-9.26, -3.22, 27.82], [-5.02, 3.19, 28.15]], "largest_force_eV_per_A": 0.03}, "run_times": ["structure search with the learned potential PET-MAD and D3 (189 atoms): 194 s on 16 vCPUs (AMD EPYC).", "r²SCAN+rVV10 potentials and edges of a bulk crystal in our DFT code (6 atoms): 8 s on 16 vCPUs (AMD EPYC).", "HSE06 band edges of a bulk crystal in our DFT code (6 atoms): 45 s on 16 vCPUs (AMD EPYC).", "r²SCAN+rVV10 relaxation of a slab in our DFT code, 3 runs (84 to 189 atoms): 133 to 816 s each on 16 vCPUs (Intel Xeon).", "r²SCAN+rVV10 single point of a slab in our DFT code (189 atoms): 642 s on 60 vCPUs (Intel Xeon).", "r²SCAN+rVV10 single point of a slab in our DFT code, 2 runs (84 to 105 atoms): 225 to 432 s each on 16 vCPUs (Intel Xeon)."]}